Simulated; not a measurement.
{"formula": "Pt2O2F3", "space_group": "C2/c", "property": "plasma frequency and Fermi velocity", "method": {"name": "r²SCAN", "program": "The DFT code and BoltzTraP2 26.3.1", "known_error": "In our tests on 28 metals, its plasma frequencies missed the measured ones by 13% in the median and were mostly too high, most of all in the magnets Fe and FeSn, at 1.7 and 2.6 times the measured."}, "notes": ["BoltzTraP2 interpolated the bands from 474 irreducible k-points. The sums over the Fermi surface are at 300 K, without spin–orbit coupling. The plasma frequency is Drude's, unscreened. All electrons are taken to have one mean free path λ, which isn't calculated. Correlations that make electrons heavier are left out.", "These are the figures of the magnetic order that is given, and can change much with that order.", "The remaining notes are on the crystal's structure and ground state.", "Without a U, r²SCAN can turn an insulating oxide or halide with moments into a metal.", "r²SCAN can give a metal moments that are too large, or that the real one lacks, and can choose the wrong order."], "caution": "Some of these results are doubtful; see the notes after them.", "structure": {"cell": {"a": 12.85, "b": 4.646, "c": 5.589, "beta": 98.97}, "sites": [["Pt", "8f", 0.1501, 0.2398, 0.294], ["O", "8f", 0.2005, 0.1054, 0.6356], ["F", "4e", 0, 0.0679, 0.25], ["F", "8f", 0.0964, 0.4098, 0.9568]], "relaxed_in": "r²SCAN", "starting_structure": "a guess, made by putting other elements into another crystal's structure, and relaxing or resizing it with learned potentials"}, "values": {"plasma_frequency_eV": 1.31, "rms_fermi_velocity_1e5_m_per_s": 1.95, "resistivity_times_mean_free_path_1e-16_ohm_m2": 58.9, "lowest_plasma_frequency_eV": 0.42, "highest_plasma_frequency_eV": 1.65, "resistivity_times_mean_free_path_along_best_axis_1e-16_ohm_m2": 38.9, "resistivity_times_mean_free_path_along_worst_axis_1e-16_ohm_m2": 452}, "ground_state": {"method": "r²SCAN", "program": "dft", "energy_above_hull_meV_per_atom": 27, "magnetic_order": "antiferromagnetic"}, "notes_on_the_results": {"notes": ["The plasma frequency is 1.65 eV at 2° from c, 1.51 along b and 0.42 at 2° from the normal to the bc plane, with a root mean square of 1.31. On their own k-mesh, these sums have 0.20 states per eV and atom at the Fermi level.", "The resistivity times λ is 38.9 × 10⁻¹⁶ Ω m² along c, 43.5 along b and 452 normal to the bc plane, with a harmonic mean of 58.9.", "In this method it has few carriers, whose number rests on a slight overlap of the bands, so these figures are only rough."]}, "run_times": {"this_property": ["r²SCAN single point with band energies, 5 runs (28 atoms, 288 k-points, spin-polarised): from 54 s (bands at 66 k-points) to 2.1 min (bands at 320 k-points) on 16 vCPUs (AMD EPYC), summing to 8.0 min.", "BoltzTraP2, band interpolation and Boltzmann transport, 3 runs (28 atoms, 12 bands): from 4 s (66 irreducible k-points) to 4 s (474 irreducible k-points) on 4 vCPUs (AMD EPYC), summing to 12 s.", "Together these used 2.1 vCPU-hours."]}}